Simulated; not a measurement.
{"property": "binding of a point defect to a dislocation", "host": "Pt", "host_structure": "fcc", "dislocation": "1/2⟨110⟩ edge dislocation", "burgers_vector": "1/2⟨110⟩, 2.77 Å long", "line": "⟨112⟩", "glide_plane": "{111}", "defect": "S in place of Pt", "series": ["Substitutes for Pt, and its vacancy, at the 1/2⟨110⟩ edge dislocation in Pt, by defect", "S in place of Pt at the dislocations of Pt, by dislocation", "Substitutional S at the 1/2⟨110⟩ edge dislocation in fcc elements, by host"], "definition": "The defect's energy in the perfect crystal less that at its best place found at the core, each over the same cell without it, so that a positive value means attraction. The defect is defined by the atoms added and removed, and may take any shape.", "cell": "A periodic cell of 744 atoms, 9.6 Å long along the line, has two straight dislocations of opposite sign. Each lies 25 Å from the nearest other, and the cell was strained to cancel its mean normal stresses across the line, which leaves shear stresses of up to 0.5 GPa. Like dislocations repeat every 43 Å on a glide plane, which makes a split or spread core narrower than a lone one. One dislocation takes the defect.", "method": "Plane-wave PAW DFT in our DFT code, at 0 K, with no vibrations or spin–orbit coupling. Every run has a cutoff of 330 eV (the middle of its fade, and below the program's default for many elements), with our DFT code's larger frozen core for Pt, and Gaussian smearing of 0.25 eV. PBEsol relaxed the structures, at its own lattice. The values in r²SCAN and RPBE are single points on those, scaled to each one's own volume. Each supercell's energy follows our DFT code's search for lower electronic states, magnetic ones included. The reference is a perfect supercell of 288 atoms with the same length along the line. Forces are under 0.02 eV/Å, with the atoms over 11 Å across the line from the defect held, on a 1×1×2 k-mesh that is shifted by a quarter step. Half-shifted meshes of 2×2×7 and 3×3×7 in the two cells, run from the same moments with no new search, change PBEsol's binding by +0.01 eV, which is added to each method's value. They also decide between places within 0.08 eV.", "search": "At the core the learned potential PET-MAD made 47 relaxations, from unlike sites and from random leaps. DFT relaxed 6 structures: the lowest of those and some sites picked for their strain or bonding. The perfect crystal was searched likewise, with 3 in DFT.", "known_errors": "This kind of calculation narrowly missed its check against measurements. r²SCAN gave 9 of 13 bindings within a factor of 1.5 (median error 18%), while H in Al, N in Fe, O in Ta and Ag in Al were 36 to 70% too weak. Differences between like cases had 13 of 16 signs right, but a median error of 53%, where 50% was allowed. That covers only the hosts Al, Fe, Ni, Cu, Ag, Ta and W. In a test with embedded-atom potentials, this cell bound a vacancy 16% more strongly in Al and 26% more strongly in Cu than a cell over twice as wide. In 5 DFT repeats, a line at least half as long again changed the binding by 0.015 eV (3%) on average. In 11 random cases, a search twice as wide and from another seed changed none by over 0.03 eV (3%). On nine bindings in Al, Cu, Mo and W, eight of them in smaller cells, r²SCAN in VASP differed by 0.012 eV (2%) on average, and by at most 0.035 eV (9%). On 27 in Al, Nb and Ta it differed by 0.029 eV (4%) on average, and most for Fe, whose moments differed too: by 0.12 eV (14%) in Ta, and by 0.23 eV in Nb, where our DFT code found no binding. In 58 tests of r²SCAN, PBEsol and RPBE on small cells, these settings gave forces within 0.5% of those at 600 eV with the default cores.", "binding_energy_eV": {"PBEsol": 1.43, "r²SCAN": 1.78, "RPBE": 1.51}, "agreement": "All find attraction. They span 0.35 eV, or 22% of their mean size.", "by_place": {"about": "PBEsol's binding at each unlike place that it relaxed, on the relaxations' mesh, plus the finer meshes' change of the best place's binding. So the other rows can be 0.1 eV off.", "columns": ["x from the core's middle (Å)", "y", "the clean site's volume (% over the crystal's)", "nearest atoms", "binding (eV)"], "rows": [[-0.5, 2.1, 8.3, "4 Pt at 2.22–2.26 Å", 1.43], [-0.5, 1.6, 8.3, "5 Pt at 2.28–2.37 Å", 1.29], [-2.8, -0.4, -1.6, "5 Pt at 2.26–2.82 Å", 0.53], [3.2, -0.4, -1.5, "5 Pt at 2.27–2.82 Å", 0.51], [7.3, -12.6, -0.1, "8 Pt at 2.36–2.88 Å", 0.04, "between the dislocations"]]}, "structures_in_PBEsol": {"about": "Of the main states. Atoms are given in Å from the guest, with z along the line, and at the core y normal to {111}. The crystal's nearest neighbours are 2.77 Å apart. A Löwdin charge depends on its basis, and suits only a comparison of the two places.", "clean_core": {"atoms_unlike_the_crystal's_by_common_neighbour_analysis_in_4.80_ang_of_line": {"hcp": 6, "other": 8}}, "at_the_core": {"ang_from_the_core's_middle": 2.2, "side": "away from the extra half-plane (stretched)", "clean_site's_Voronoi_volume_percent_over_the_crystal's": 8.3, "nearest_atoms": "4 Pt at 2.22–2.26 Å", "ang_off_its_site": 0.82, "host_atoms_that_moved_over_0.3_bonds": 1, "Lowdin_charge_e": 0.13, "moment_added_to_the_cell_muB": 0.0, "atoms": ["S 0.00 0.00 0.00", "Pt 0.00 1.16 -1.89", "Pt 1.71 1.13 0.88", "Pt -1.70 1.15 0.86", "Pt 0.01 -2.04 -0.97", "Pt -1.96 -0.83 -2.47", "Pt 1.97 -0.84 -2.47", "Pt -1.50 -0.80 2.80", "Pt 1.50 -0.82 2.82", "Pt -3.41 -0.78 -0.06", "Pt 3.41 -0.82 -0.05", "Pt -1.26 -3.01 1.34", "Pt 0.00 1.34 3.27", "Pt 1.30 -3.01 1.33", "Pt 0.00 3.36 1.47", "Pt 1.44 3.37 -0.91", "Pt -1.44 3.39 -0.92", "Pt 3.14 1.38 -1.64", "Pt -3.14 1.41 -1.66", "Pt -2.48 -3.09 -1.01", "Pt 2.51 -3.12 -1.02"]}, "in_the_perfect_crystal": {"nearest_atoms": "8 Pt at 2.36–2.87 Å", "ang_off_its_site": 0.67, "host_atoms_that_moved_over_0.3_bonds": 0, "Lowdin_charge_e": 0.01, "moment_added_to_the_cell_muB": 0.0, "atoms": ["S 0.00 0.00 0.00", "Pt -0.92 0.39 2.14", "Pt -0.92 -1.89 -1.08", "Pt 0.48 -1.89 1.34", "Pt -2.32 0.39 -0.28", "Pt 1.88 0.40 2.11", "Pt 1.88 -1.86 -1.09", "Pt -0.90 2.67 0.51", "Pt -0.90 0.40 -2.69", "Pt 3.21 0.39 -0.28", "Pt 1.85 0.39 -2.65", "Pt 1.85 2.63 0.51", "Pt 0.48 2.63 -1.86", "Pt -2.34 -1.90 1.35", "Pt 0.48 -1.86 -3.47", "Pt 3.25 -1.86 1.31", "Pt 0.48 2.65 2.91", "Pt -2.28 2.65 -1.88"]}}, "run_times": ["PBEsol relaxation of the host alone in the dipole's cell, with a search for lower electronic states, in our DFT code (744 atoms): 290 s on one H100.", "a search of a defect's sites and shapes, with the learned potential PET-MAD, 2 runs (288 to 744 atoms): 122 to 642 s each on 16 vCPUs (AMD EPYC 9755).", "PBEsol relaxation of the defect in the dipole's cell, with a search for lower electronic states, in our DFT code, 6 runs (744 atoms): 227 to 250 s each on one H100.", "PBEsol relaxation of the host after the guest has left, in the dipole's cell, with a search for lower electronic states, in our DFT code (744 atoms): 266 s on one H100.", "PBEsol single point of the host alone in the dipole's cell, on a finer mesh, in our DFT code (744 atoms): 273 s on one H100.", "PBEsol single point of the defect in the dipole's cell, on a finer mesh, in our DFT code (744 atoms): 175 s on one H100.", "r²SCAN single point of the defect in the dipole's cell, with a search for lower electronic states, in our DFT code (744 atoms): 400 s on one H100.", "r²SCAN single point of the host alone in the dipole's cell, with a search for lower electronic states, in our DFT code (744 atoms): 395 s on one H100.", "RPBE single point of the defect in the dipole's cell, with a search for lower electronic states, in our DFT code (744 atoms): 212 s on one H100.", "RPBE single point of the host alone in the dipole's cell, with a search for lower electronic states, in our DFT code (744 atoms): 213 s on one H100.", "PBEsol relaxation of the host alone in the perfect supercell, with a search for lower electronic states, in our DFT code (288 atoms): 32 s on one H100.", "PBEsol relaxation of the defect in the perfect supercell, with a search for lower electronic states, in our DFT code, 3 runs (288 atoms): 33 to 43 s each on one H100.", "PBEsol single point of the host alone in the perfect supercell, on a finer mesh, in our DFT code (288 atoms): 36 s on one H100.", "PBEsol single point of the defect in the perfect supercell, on a finer mesh, in our DFT code, 2 runs (288 atoms): 34 to 37 s each on one H100.", "r²SCAN single point of the defect in the perfect supercell, with a search for lower electronic states, in our DFT code (288 atoms): 59 s on one H100.", "r²SCAN single point of the host alone in the perfect supercell, with a search for lower electronic states, in our DFT code (288 atoms): 52 s on one H100.", "RPBE single point of the defect in the perfect supercell, with a search for lower electronic states, in our DFT code (288 atoms): 31 s on one H100.", "RPBE single point of the host alone in the perfect supercell, with a search for lower electronic states, in our DFT code (288 atoms): 32 s on one H100."]}